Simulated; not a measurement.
{"material": "Fm-3m PbS(100) on Fm-3m PbSe(100)", "family": "junctions of semiconductors and insulators", "design": {"substrate": "PbSe", "film": "PbS", "fit": 1}, "method": "One abrupt interface between two stoichiometric slabs in vacuum, at 0 K, with the film strained to the substrate. Indices are on the axes of each space group's standard setting. Each crystal was relaxed beforehand in r²SCAN+rVV10 in VASP. The learned potential PET-MAD ranked its faces and endings, and with D3 chose the arrangement, and but for magnetic metals and some other magnets set the film's thinning and inner displacements and each slab's far face, which DFT holds as they are. r²SCAN+rVV10 in our DFT code (PAW, 480 eV, dipole correction) relaxed up to 6 Å on each side of the interface, and the same atoms of each slab alone, for up to three pairs of endings. The values are those of the pair with the highest work of separation less the cost of its two cuts, which is the potential's less what the bare slabs gain in DFT. Band edges are those of the unstrained bulk crystals in HSE06, plus any spin–orbit shift, lined up by the atoms' potentials in each slab's middle, and followed to the interface along any field there. The spin–orbit shifts of PbSe and PbS are HSE06's own, on that build. They're how far the whole zone's edges move, against the mean potential, when the coupling is turned on.", "check_against_measurements": {"summary": "The valence offsets were compared with published measurements on 103 pairs, whatever face was measured, and the conduction offsets on 40, many of them derived from measured gaps. They were 0.91 and 0.93 eV off (root mean square). Half of the valence offsets were within 0.38 eV, but 19 missed by over 1 eV, and the worst by 3.9 eV. Sorted afterwards, those with a face that is said to be made neutral by a partly filled plane, or with a warning of a field, did no better than predicting no change, and those with a gap of over 6 eV were about 1.2 eV off. The work and the dipole are unchecked. About a fifth of the library was added after this comparison: most of its magnets, ordered alloys and semimetals, every crystal of over 24 atoms, and those with Pr, Nd or a noble gas.", "properties": {"valence offset": {"bar": "missed, with a mean error in a change of 0.92 eV, against a bar of 0.35 and 1.76 for predicting no change", "least_change_taken_as_resolved": "0.95 eV"}, "conduction offset": {"bar": "missed, with a mean error in a change of 0.70 eV, against a bar of 0.35 and 1.42 for predicting no change", "least_change_taken_as_resolved": "0.95 eV"}}}, "known_limit": "Our DFT code often warns that a k-mesh, which is shifted off Γ, lacks the crystal's symmetry. For 107 bulk crystals with that warning, the HSE06 gaps were within 0.1 eV of VASP's. Its effect on the slabs is untested.", "warnings": ["Nothing tests how far the two crystals would react in time, or whether this interface could be grown. Other faces, endings or oxygen contents can give very different values."], "caution": "Some of these results are doubtful; see the notes after them.", "substrate": {"formula": "PbSe", "space_group": "Fm-3m", "lattice_lengths_A": [6.145, 6.145, 6.145], "face": "(100)", "cells_in_the_ending": 1, "outer_planes_before_relaxing": "PbSe, PbSe at 3.1 Å", "on_the_relaxed_bare_face": "each element's outermost atom lies at a depth of 0.0 Å for Se and 0.0 Å for Pb", "hse06_gap_eV": 0.15, "r2scan_rvv10_gap_without_spin_orbit_coupling_eV": 0.57, "spin_orbit_coupling_included": true, "bare_ionisation_energy_eV": 4.46, "bare_electron_affinity_eV": 4.3}, "film": {"formula": "PbS", "space_group": "Fm-3m", "lattice_lengths_A": [5.944, 5.944, 5.944], "face": "(100)", "cells_in_the_ending": 1, "outer_planes_before_relaxing": "PbS, PbS at 3.0 Å", "on_the_relaxed_bare_face": "each element's outermost atom lies at a depth of 0.0 Å for Pb and 0.0 Å for S", "note": "The lattice lengths are the unstrained crystal's, and the bare levels the strained film's.", "hse06_gap_eV": 0.3, "r2scan_rvv10_gap_without_spin_orbit_coupling_eV": 0.59, "spin_orbit_coupling_included": true, "bare_ionisation_energy_eV": 4.53, "bare_electron_affinity_eV": 4.23}, "fit": "1 cell of PbS(100) on 1 of PbSe(100), with [01-1] along [011], in 18.9 Å² and 32 atoms; the film is strained by +3.4% and +3.4% in the plane and −0.9% along its normal", "values": {"valence_offset_eV": -0.03, "conduction_offset_eV": 0.12, "work_of_separation_J_per_m2": 0.72, "shortest_distance_across_A": 2.99, "interface_dipole_eV": 0.04, "alignment": "between types I and II, as the two valence edges are nearly level"}, "standard_errors": {}, "definitions": {"valence_offset_eV": "The film's valence edge less the substrate's.", "conduction_offset_eV": "The film's conduction edge less the substrate's.", "work_of_separation_J_per_m2": "The energy to part the interface into two relaxed slabs, with the film still strained.", "shortest_distance_across_A": "The shortest distance between an atom of the substrate and one of the film.", "interface_dipole_eV": "How far joining raises the film's levels against the substrate's, from where a common vacuum level puts them."}, "search": ["the learned potential PET-MAD, with D3's dispersion, relaxed 32 placings, and has a work of separation of 0.69 J/m² for this one", "PbSe ends, before relaxing and in one cell of its face, in PbSe, PbSe at 3.1 Å", "PbS ends, before relaxing and in one cell of its face, in PbS, PbS at 3.0 Å"], "other_endings": [], "bonding": "shortest distance across 2.99 Å (S–Pb, the film's atom first); contacts within 1.17 times their covalent radii and 0.7 Å of both atoms' shortest: Pb–Se 5.3 per nm² at 3.04 Å", "structure": {"cell_A": [[4.345, 0.0, 0.0], [0.0, 4.345, 0.0], [0.0, 0.0, 60.48]], "symbols": "Pb Se Pb Se Pb Se Pb Se Pb Se Pb Se Pb Se Pb Se Pb S Pb S Pb S Pb S Pb S Pb S Pb S Pb S", "substrate_atoms": 16, "positions_from_the_learned_potential_A": [[2.17, 2.17, 7.7], [4.34, 4.34, 7.68], [4.34, 4.34, 10.58], [2.17, 2.17, 10.58], [2.17, 2.17, 13.79], [0.0, 0.0, 13.79], [0.0, 0.0, 16.86], [2.17, 2.17, 16.86], [2.17, 2.17, 19.93], [0.0, 0.0, 19.93], [0.0, 0.0, 23.0], [2.17, 2.17, 23.0], [2.17, 2.16, 26.09], [4.34, 4.33, 26.08], [4.35, 4.33, 29.2], [2.17, 2.15, 29.13], [4.29, 4.3, 52.8], [2.11, 2.1, 52.78], [2.11, 2.11, 50.04], [4.29, 4.28, 50.07], [4.29, 4.29, 46.92], [2.11, 2.11, 46.92], [2.11, 2.11, 43.97], [4.29, 4.29, 43.97], [4.29, 4.29, 41.03], [2.11, 2.11, 41.03], [2.11, 2.11, 38.08], [4.29, 4.29, 38.08], [0.0, 4.3, 35.13], [2.0, 2.11, 35.12], [2.06, 2.12, 32.2], [0.09, 4.34, 32.15]], "relaxed_positions_A": [[2.17, 2.17, 7.7], [4.34, 4.34, 7.68], [4.34, 4.34, 10.58], [2.17, 2.17, 10.58], [2.17, 2.17, 13.79], [0.0, 0.0, 13.79], [0.0, 0.0, 16.86], [2.17, 2.17, 16.86], [2.17, 2.17, 19.93], [0.0, 0.0, 19.93], [0.0, 0.0, 23.0], [2.17, 2.17, 23.0], [2.17, 2.16, 26.06], [4.35, 4.34, 26.09], [4.34, 4.32, 29.16], [2.16, 2.15, 29.14], [4.29, 4.31, 52.78], [2.12, 2.11, 52.76], [2.12, 2.13, 50.03], [4.29, 4.29, 50.05], [4.29, 4.3, 46.9], [2.12, 2.13, 46.9], [2.12, 2.13, 43.96], [4.29, 4.3, 43.96], [4.29, 4.3, 41.01], [2.12, 2.13, 41.01], [2.12, 2.13, 38.07], [4.29, 4.3, 38.07], [0.01, 4.31, 35.1], [2.02, 2.12, 35.13], [2.07, 2.13, 32.17], [0.06, 4.33, 32.15]], "largest_force_eV_per_A": 0.07}, "notes_on_the_results": {"warnings": ["Spin–orbit coupling may close or invert PbSe's gap, so its edges may be out by a few tenths of an eV.", "In the slab of PbS, the elements' potentials have shifted from the bulk's by amounts that differ by 0.26 eV, and their mean places its edges.", "Spin–orbit coupling may close or invert PbS's gap, so its edges may be out by a few tenths of an eV.", "The comparison with measurements had no search of the whole zone, and took every spin–orbit shift from r²SCAN, so it doesn't test how the edges of PbSe and PbS are found here."]}, "run_times": ["structure search with the learned potential PET-MAD and D3 (32 atoms): 58 s on 16 vCPUs (AMD EPYC).", "r²SCAN+rVV10 potentials and edges of a bulk crystal in our DFT code, 2 runs (2 atoms): 4 to 5 s each on 16 vCPUs (AMD EPYC).", "HSE06 band edges of a bulk crystal in our DFT code, 2 runs (2 atoms): 6 to 8 s each on 16 vCPUs (AMD EPYC).", "r²SCAN+rVV10 relaxation of a slab in our DFT code, 3 runs (16 to 32 atoms): 15 to 42 s each on 16 vCPUs (AMD EPYC, Intel Xeon).", "r²SCAN+rVV10 single point of a slab in our DFT code, 3 runs (16 to 32 atoms): 8 to 35 s each on 16 vCPUs (AMD EPYC).", "HSE06 band edges of PbSe, at listed points and over the zone, in our DFT code (2 atoms): 9 s on 16 vCPUs (Intel Xeon).", "HSE06 band edges of PbSe over the zone, without and with spin–orbit coupling, each started from r²SCAN, in our DFT code (2 atoms): 41 s on 16 vCPUs (Intel Xeon).", "HSE06 band edges of PbS, at listed points and over the zone, in our DFT code (2 atoms): 9 s on 16 vCPUs (AMD EPYC).", "HSE06 band edges of PbS over the zone, without and with spin–orbit coupling, each started from r²SCAN, in our DFT code (2 atoms): 54 s on 16 vCPUs (Intel Xeon)."]}